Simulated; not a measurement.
{"reaction": "RhCp + CH3OH → RhH(CH3O)Cp", "what": "Oxidative addition in the gas: the metal inserts into the O–H bond of CH3OH.", "abbreviations": {"Cp": "cyclopentadienyl, C5H5"}, "about": "One reaction of two uncharged molecules in the gas. The first is a precursor for atomic layer or chemical vapour deposition, a fragment of one or the product of its earlier exchanges, and the other a co-reactant, etchant, by-product or radical that it may meet. Such reactions run where doses overlap, and are only analogues of those on a surface. The reaction was listed by rule, so the same pair may react faster in another way, and its molecules may never have been made. Each is taken as a monomer, though some, such as BH3 and many of Al's, dimerise. Formulas show which atoms are joined, and no multiple bonds.", "method": {"program": "PySCF 2.15.1, in Gaussian basis sets with density fitting. Elements beyond Kr have scalar-relativistic core potentials, and lighter ones no relativity.", "search": "The learned potential OrbMol-v2 searched each molecule's shapes, conformers and spins. It sought the path from random guesses with the bonds half made, and by drawing the free molecules together, and followed each saddle down on both sides. Isomers of one complex are taken to interconvert freely.", "structures": "The lowest few forms of each molecule and the lowest path's saddles were relaxed in ωB97X-D3(BJ), in def2-TZVP with def2-SVP on C and H. So were that path's intermediates, and the reactants' complex and the deepest one where the potential binds them by over 34 kJ/mol, in one whole spin. That functional also gave the harmonic vibrations (by finite differences), the dipoles, the Mayer bond orders and the Hirshfeld charges, whose free atoms are spherical, spin-restricted Hartree–Fock ones.", "energies": "Single points on those structures in def2-TZVPD, with no counterpoise correction. ωB97M-V is the main method, and each molecule has the spin that is lowest in it. Open shells are unrestricted, and so is a singlet saddle, pair's complex or molecule with a partly filled d shell, where ωB97X-D3(BJ) finds that lower. Those states were tested for stability only in that functional, from which the others start. The d⁰ molecules of Cr, Ru and Os were tested too, unless a doubt says otherwise, but are taken as open shells only where all four functionals prefer that by 8 kJ/mol or more, since exact exchange favours it. Other singlet molecules are restricted and untested. r²SCAN has no exact exchange, and usually puts barriers too low. Spin–orbit coupling is left out, but for the levels of free O, OH and halogen atoms, which are from separate first-order PBE0 runs in our DFT code.", "CCSD(T)": "On restricted Hartree–Fock orbitals with a frozen core, in def2-TZVPP, plus MP2's change on going to def2-QZVPP. It isn't extrapolated to a complete basis. Transition metals' outer s and p shells, and the d shells of Ga to Br and In to I, are correlated in these valence bases with no counterpoise correction, which overbinds their saddles and complexes (by up to 26 kJ/mol, or 39%, in a few tests in MP2).", "thermal_terms": "Ideal gases at 1 bar, of rigid rotors with unscaled harmonic vibrations, each in one conformer. The entropy of modes under about 100 cm⁻¹ is damped by Grimme's formula. All the methods share these terms.", "rates": "Transition-state theory from the free reactants over each saddle, with Eckart's tunnelling. That is in series with their meeting, as hard spheres 5 Å across, and with the products' parting, by detailed balance with such a meeting (or for a single product, with its falling apart at kT/h). They're forward rates, in the limit of high pressure, with any complex in a steady state. An error of 10 kJ/mol changes one eightfold at 300 °C. The shared entropies' error can be tenfold too, and isn't in the spread."}, "known_errors": ["Against measurements on small molecules, ωB97M-V missed three of our five marks. Its reaction enthalpies are off by 7 kJ/mol on average (8%) in 27 cases with no transition metal, which passed, and by 20 (24%) in 14 with one, which missed. Its 16 rates of abstraction are off threefold on average, which passed. Its 12 other rates are off twentyfold, and their changes between like cases by 106%, which missed. The worst are its only two of transition metals: Ti(NMe2)4 with NH3 is ten million times too slow, for no known reason, and Fe(CO)4 with H2, which changes spin, 20,000 times too fast. Its 20 activation energies are off by 7 kJ/mol (42%), which missed. In that order CCSD(T), which lacks that Ti case, is off by 6%, 16%, elevenfold, eightfold and 21%. Four more cases have no calculated rate. Nearly all the rates are of silanes and germanes, and none is of Mo, W, Ru, Rh or Ir, nor of an exchange between centres, a silylation, an addition to an oxo or a transfer of O.", "In 47 random cases with a rate, most of them small, a separate search from other random starts gave one over ten times higher in 1 (2%), by 300,000 times, and over ten times lower in 2.", "DFT refines only the potential's lowest saddle for a stage, unless that fails. "], "molecules": {"RhCp": {"spin": "triplet", "other_spins_over_it_kJ_mol": {"singlet, as one determinant that mixes spins (⟨S²⟩ is 1.01 in ωB97M-V), so the pure spin's gap can be twice this": {"ωB97M-V": 27.8, "PW6B95-D3(BJ)": 25.3, "PBE0-D3(BJ)": 26.3, "r²SCAN-D4": 24.7}}, "charges_e": ["Rh +0.23"], "dipole_D": 1.63, "symmetry_number": 5}, "CH3OH": {"spin": "singlet", "reacting_bonds": ["O–H 0.96 Å, order 0.98"], "charges_e": ["O -0.26"], "dipole_D": 1.78, "symmetry_number": 1}, "RhH(CH3O)Cp": {"spin": "singlet", "reacting_bonds": ["Rh–O 2.02 Å, order 0.60", "Rh–H 1.54 Å, order 0.90"], "charges_e": ["Rh +0.33"], "dipole_D": 3.16, "symmetry_number": 1}}, "the_parted_bond_in_the_product": "O–H 2.44 Å, order 0.00", "reaction_enthalpy_at_298_K_kJ_mol": {"ωB97M-V": -93.5, "PW6B95-D3(BJ)": -99.6, "PBE0-D3(BJ)": -108.0, "r²SCAN-D4": -159.0, "CCSD(T)": -132.3, "range": "65.5 kJ/mol, 55% of their mean size", "signs": "agree"}, "of_which_zero_point_kJ_mol": -3.9, "reaction_entropy_at_298_K_J_mol_K": -176.0, "ωB97M-V_reaction_free_energy_at_1_bar_kJ_mol": {"100 °C": -27.5, "200 °C": -9.5, "300 °C": 8.4, "400 °C": 26.1}, "paths": [{"whole_spin": "singlet", "tries": 176, "path": "The lowest found. A lower one may exist.", "stages": [{"saddle_between": "the reactants' complex and the product, by descents on the potential, whose saddle is like this one", "imaginary_mode_cm-1": "1294i", "enthalpy_over_the_free_reactants_at_298_K_kJ_mol": {"ωB97M-V": 17.1, "PW6B95-D3(BJ)": 9.0, "PBE0-D3(BJ)": 2.1, "r²SCAN-D4": -42.2, "CCSD(T)": -25.5, "range": "59.3 kJ/mol, 309% of their mean size", "signs": "differ"}, "of_which_zero_point_kJ_mol": -6.9, "entropy_at_298_K_J_mol_K": -172.3, "parting": ["O–H 1.30 Å, order 0.41"], "forming": ["Rh–O 2.09 Å, order 0.39", "Rh–H 1.63 Å, order 0.56"], "other_bonds_between_the_two": ["Rh–C 2.31 Å, order 0.24", "Rh–H 1.86 Å, order 0.23"], "charge_on_the_first_reactants_atoms_e": 0.09, "structure_Å": "Rh 0.00 0.00 0.00; C -0.53 1.22 -1.94; H -0.68 2.29 -1.98; C 0.76 0.54 -1.91; H 1.72 1.03 -2.05; C 0.53 -0.88 -1.91; H 1.28 -1.66 -1.99; C -0.86 -1.05 -1.69; H -1.38 -2.00 -1.60; C -1.52 0.25 -1.80; H -2.59 0.42 -1.73; C -0.33 0.24 2.28; H -1.19 0.92 2.44; H -0.68 -0.66 1.59; H -0.09 -0.32 3.19; O 0.76 0.91 1.73; H 1.28 -0.05 1.02"}]}, {"whole_spin": "triplet", "tries": 176, "path": "The lowest found. A lower one may exist.", "stages": [{"saddle_between": "the reactants' complex and the product, by descents on the potential, whose saddle is like this one", "imaginary_mode_cm-1": "1182i", "enthalpy_over_the_free_reactants_at_298_K_kJ_mol": {"ωB97M-V": 49.9, "PW6B95-D3(BJ)": 41.6, "PBE0-D3(BJ)": 30.2, "r²SCAN-D4": -17.9, "range": "67.8 kJ/mol, 194% of their mean size", "signs": "differ"}, "of_which_zero_point_kJ_mol": -9.2, "entropy_at_298_K_J_mol_K": -139.8, "parting": ["O–H 1.46 Å, order 0.33"], "forming": ["Rh–O 2.02 Å, order 0.53", "Rh–H 1.58 Å, order 0.63"], "charge_on_the_first_reactants_atoms_e": 0.14, "spin_on_them": 1.72, "structure_Å": "Rh 0.00 0.00 0.00; C 1.14 -1.30 -1.45; H 0.81 -2.30 -1.72; C 0.76 -0.08 -2.07; H 0.09 0.03 -2.93; C 1.48 0.99 -1.43; H 1.41 2.05 -1.70; C 2.28 0.43 -0.41; H 2.93 0.98 0.27; C 2.06 -0.98 -0.41; H 2.53 -1.70 0.27; C -0.59 1.90 2.25; H 0.43 1.70 2.60; H -0.58 2.84 1.67; H -1.25 2.03 3.12; O -1.10 0.82 1.48; H -0.99 1.23 0.08"}], "lowest_complexes_found": [{"what": "the reactants' complex", "enthalpy_over_the_free_reactants_at_298_K_kJ_mol": {"ωB97M-V": -63.9, "PW6B95-D3(BJ)": -59.5, "PBE0-D3(BJ)": -63.3, "r²SCAN-D4": -79.4, "range": "19.9 kJ/mol, 30% of their mean size", "signs": "agree"}, "entropy_at_298_K_J_mol_K": -123.8, "parting": ["O–H 0.96 Å, order 0.96"], "forming": ["Rh–O 2.24 Å, order 0.20", "Rh–H 2.76 Å, order 0.00"], "charge_on_the_first_reactants_atoms_e": -0.17, "spin_on_them": 1.96}]}], "rates": {"whole_spin": "singlet", "°C": [100, 200, 300, 400], "log10_rate_constant_cm3_per_molecule_and_s": {"ωB97M-V": [-17.4, -16.9, -16.5, -16.2], "PW6B95-D3(BJ)": [-16.3, -16.0, -15.8, -15.6], "PBE0-D3(BJ)": [-15.5, -15.3, -15.2, -15.1], "r²SCAN-D4": [-9.8, -10.6, -11.3, -11.7], "CCSD(T)": [-11.9, -12.4, -12.8, -13.0], "range": [7.6, 6.3, 5.2, 4.5]}, "ωB97M-V_log10_chance_per_collision": [-8.0, -7.6, -7.2, -6.9], "ωB97M-V_limited_at_300_°C_by": "a saddle", "ωB97M-V_tunnelling_factor_at_the_highest_saddle": [2.8, 1.9, 1.6, 1.4]}, "doubts": ["A single product has to lose its energy in collisions, so at a reactor's low pressure the rate can be far lower, or the product may fall apart in another way.", "Some of these results are doubtful; see the notes after them."], "notes_on_the_results": {"doubts": ["The rate is the singlet path's, which the reactants in their lowest spins can reach only by a change of spin. That crossing wasn't calculated, and can make it far slower.", "The triplet path, which the reactants enter with no crossing, gives a log10 rate constant of -18.0 at 300 °C in ωB97M-V, which is what would remain if they never crossed on the way in."]}, "run_times": ["search over shapes, conformers and spins, with the learned potential OrbMol-v2, 3 runs (6 to 17 atoms): 12 to 82 s each on 4 vCPUs (AMD EPYC, Intel Xeon).", "ωB97X-D3(BJ) relaxations and vibrations, and single points in four functionals, in PySCF, 2 runs (11 to 17 atoms): 617 to 1,346 s each on 8 vCPUs (AMD EPYC).", "ωB97X-D3(BJ) relaxations and vibrations, and single points in four functionals, in PySCF (6 atoms): 31 s on 4 vCPUs (AMD EPYC).", "search for a reaction's path, with the learned potential OrbMol-v2, 4 runs (17 atoms): 354 to 452 s each on 16 vCPUs (AMD EPYC).", "ωB97X-D3(BJ) saddle search and vibrations, and single points in four functionals, in PySCF, 2 runs (17 atoms): 607 to 1,338 s each on 8 vCPUs (AMD EPYC).", "CCSD(T) in a triple-zeta basis, and MP2 in that and a quadruple-zeta one, in PySCF, 2 runs (17 atoms): 2,918 to 4,491 s each on 32 vCPUs (AMD EPYC).", "ωB97X-D3(BJ) relaxation of a complex, its vibrations, and single points in four functionals, in PySCF (17 atoms): 1,241 s on 8 vCPUs (AMD EPYC).", "CCSD(T) in a triple-zeta basis, and MP2 in that and a quadruple-zeta one, in PySCF (11 atoms): 3,381 s on 16 vCPUs (AMD EPYC).", "CCSD(T) in a triple-zeta basis, and MP2 in that and a quadruple-zeta one, in PySCF (6 atoms): 21 s on 4 vCPUs (AMD EPYC).", "ωB97X-D3(BJ) relaxations and vibrations, and single points in four functionals, in PySCF (17 atoms): 559 s on 16 vCPUs (AMD EPYC)."]}